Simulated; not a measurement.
{"material": "F-43m BeSe(100) on I-42d CdSnP₂(100)", "family": "junctions of semiconductors and insulators", "design": {"substrate": "CdSnP2", "film": "BeSe", "fit": 1}, "method": "One abrupt interface between two stoichiometric slabs in vacuum, at 0 K, with the film strained to the substrate. Indices are on the axes of each space group's standard setting. Each crystal was relaxed beforehand in r²SCAN+rVV10 in VASP. The learned potential PET-MAD ranked its faces and endings, and with D3 chose the arrangement, and but for magnetic metals and some other magnets set the film's thinning and inner displacements and each slab's far face, which DFT holds as they are. r²SCAN+rVV10 in our DFT code (PAW, 480 eV, dipole correction) relaxed up to 6 Å on each side of the interface, and the same atoms of each slab alone, for up to three pairs of endings. The values are those of the pair with the highest work of separation less the cost of its two cuts, which is the potential's less what the bare slabs gain in DFT. Band edges are those of the unstrained bulk crystals in HSE06, plus any spin–orbit shift from r²SCAN in VASP, lined up by the atoms' potentials in each slab's middle, and followed to the interface along any field there.", "check_against_measurements": {"summary": "The valence offsets were compared with published measurements on 103 pairs, whatever face was measured, and the conduction offsets on 40, many of them derived from measured gaps. They were 0.91 and 0.93 eV off (root mean square). Half of the valence offsets were within 0.38 eV, but 19 missed by over 1 eV, and the worst by 3.9 eV. Sorted afterwards, those with a face that is said to be made neutral by a partly filled plane, or with a warning of a field, did no better than predicting no change, and those with a gap of over 6 eV were about 1.2 eV off. The work and the dipole are unchecked. About a fifth of the library was added after this comparison: most of its magnets, ordered alloys and semimetals, every crystal of over 24 atoms, and those with Pr, Nd or a noble gas.", "properties": {"valence offset": {"bar": "missed, with a mean error in a change of 0.92 eV, against a bar of 0.35 and 1.76 for predicting no change", "least_change_taken_as_resolved": "0.95 eV"}, "conduction offset": {"bar": "missed, with a mean error in a change of 0.70 eV, against a bar of 0.35 and 1.42 for predicting no change", "least_change_taken_as_resolved": "0.95 eV"}}}, "warnings": ["Nothing tests how far the two crystals would react in time, or whether this interface could be grown. Other faces, endings or oxygen contents can give very different values."], "caution": "Some of these results are doubtful; see the notes after them.", "substrate": {"formula": "CdSnP2", "space_group": "I-42d", "lattice_lengths_A": [5.911, 5.911, 11.564], "face": "(100)", "cells_in_the_ending": 1, "outer_planes_before_relaxing": "P₂, Cd₂Sn₂ at 1.5 Å, P₄ at 3.0 Å (the cut goes through a plane of P₄, and leaves it partly filled, with P₂)", "on_the_relaxed_bare_face": "each element's outermost atom lies at a depth of 0.0 Å for P, 1.5 Å for Sn and 1.7 Å for Cd", "hse06_gap_eV": 1.2, "r2scan_rvv10_gap_without_spin_orbit_coupling_eV": 0.82, "spin_orbit_coupling_included": true, "bare_ionisation_energy_eV": 5.47, "bare_electron_affinity_eV": 4.27}, "film": {"formula": "BeSe", "space_group": "F-43m", "lattice_lengths_A": [5.156, 5.156, 5.156], "face": "(100)", "cells_in_the_ending": 2, "outer_planes_before_relaxing": "Se, Be₂ at 1.3 Å, Se₂ at 2.6 Å", "on_the_relaxed_bare_face": "each element's outermost atom lies at a depth of 0.0 Å for Se and 1.5 Å for Be", "note": "The lattice lengths are the unstrained crystal's, and the bare levels the strained film's.", "hse06_gap_eV": 3.34, "r2scan_rvv10_gap_without_spin_orbit_coupling_eV": 3.06, "spin_orbit_coupling_included": true, "bare_ionisation_energy_eV": 7.64, "bare_electron_affinity_eV": 4.31}, "fit": "10 cells of BeSe(100) on 2 of CdSnP₂(100), with [02-1] along [001], in 136.7 Å² and 268 atoms; the film is strained by +2.6% and +0.3% in the plane and −1.1% along its normal", "values": {"valence_offset_eV": -0.93, "conduction_offset_eV": 1.21, "work_of_separation_J_per_m2": 0.98, "shortest_distance_across_A": 2.11, "interface_dipole_eV": 1.25, "alignment": "straddling (type I), with the lower conduction edge in CdSnP₂ and the higher valence edge in CdSnP₂"}, "standard_errors": {}, "definitions": {"valence_offset_eV": "The film's valence edge less the substrate's.", "conduction_offset_eV": "The film's conduction edge less the substrate's.", "work_of_separation_J_per_m2": "The energy to part the interface into two relaxed slabs, with the film still strained.", "shortest_distance_across_A": "The shortest distance between an atom of the substrate and one of the film.", "interface_dipole_eV": "How far joining raises the film's levels against the substrate's, from where a common vacuum level puts them."}, "search": ["the learned potential PET-MAD, with D3's dispersion, relaxed 32 placings of 2 pairs of endings, and has a work of separation of 0.92 J/m² for this one", "CdSnP₂ ends, before relaxing and in one cell of its face, in P₂, Cd₂Sn₂ at 1.5 Å, P₄ at 3.0 Å (the cut goes through a plane of P₄, and leaves it partly filled, with P₂)", "BeSe(100) is made neutral by a partly filled outer plane, and ends, before relaxing and in 2 cells of its face, in Se, Be₂ at 1.3 Å, Se₂ at 2.6 Å"], "other_endings": ["in the same DFT with BeSe ending in Be, Se₂ at 1.3 Å, Be₂ at 2.6 Å, which ranks 0.41 J/m² behind: valence offset −0.45 eV, conduction offset +1.68 eV, dipole +0.41 eV and work of separation 0.44 J/m², with a bare ionisation energy of 6.33 eV for BeSe and Be–P nearest across (its joined cell's furthest atom, of Be, moved 1.88 Å; less sure, for a rearranged joined cell and a rearranged bare slab)"], "bonding": "shortest distance across 2.11 Å (Be–P, the film's atom first); contacts within 1.17 times their covalent radii and 0.7 Å of both atoms' shortest: Be–P 4.4 per nm² at 2.11–2.22 Å, Se–Cd 2.2 per nm² at 2.65–3.02 Å, Se–Sn 2.2 per nm² at 2.67–2.72 Å", "structure": {"cell_A": [[0.0, 11.564, 0.0], [-11.823, 0.0, 0.0], [0.0, 0.0, 56.0]], "symbols": "P P Cd Cd Sn Sn P P P P Cd Cd Sn Sn P P P P Cd Cd Sn Sn P P P P Cd Cd Sn Sn P P P P Cd Cd Sn Sn P P P P Cd Cd Sn Sn P P P P Cd Cd Sn Sn P P P P Cd Cd Sn Sn P P P P Cd Cd Sn Sn P P P P Cd Cd Sn Sn P P P P Cd Cd Sn Sn P P P P Cd Cd Sn Sn P P P P Cd Cd Sn Sn P P P P Cd Cd Sn Sn P P P P Cd Cd Sn Sn P P P P Cd Cd Sn Sn P P Se Be Be Se Se Be Be Se Se Be Be Se Se Be Be Se Se Be Be Se Se Be Be Se Se Be Be Se Se Be Be Se Se Be Be Se Se Be Be Se Se Be Be Se Se Be Be Se Se Be Be Se Se Be Be Se Se Be Be Se Se Be Be Se Se Be Be Se Se Be Be Se Se Be Be Se Se Be Be Se Se Be Be Se Se Be Be Se Se Be Be Se Se Be Be Se Se Be Be Se Se Be Be Se Se Be Be Se Se Be Be Se Se Be Be Se Se Be Be Se Se Be Be Se Se Be Be Se Se Be Be Se Se Be Be Se Se Be Be Se", "substrate_atoms": 128, "positions_from_the_learned_potential_A": [[-2.03, 8.16, 7.03], [-3.59, 9.69, 7.11], [-6.42, 2.18, 8.91], [-2.6, 6.33, 8.71], [-5.85, 8.89, 8.5], [-2.47, 0.09, 8.49], [-1.36, 10.14, 10.17], [-4.27, 1.32, 9.9], [-4.6, 7.21, 9.96], [-1.51, 4.33, 9.93], [-3.0, 8.65, 11.44], [-5.81, 0.06, 11.54], [-3.01, 2.88, 11.43], [-5.93, 5.75, 11.47], [-4.43, 4.34, 12.89], [-1.43, 7.23, 12.94], [-1.52, 1.45, 12.94], [-4.43, 10.12, 12.99], [-5.91, 2.89, 14.42], [-2.96, 5.78, 14.42], [-5.91, 8.67, 14.42], [-2.96, 0.0, 14.42], [-1.48, 10.12, 15.85], [-4.39, 1.45, 15.9], [-4.48, 7.23, 15.9], [-1.48, 4.34, 15.94], [-2.96, 8.67, 17.37], [-5.91, 0.0, 17.37], [-2.96, 2.89, 17.37], [-5.91, 5.78, 17.37], [-4.43, 4.34, 18.8], [-1.43, 7.23, 18.85], [-1.52, 1.45, 18.85], [-4.43, 10.12, 18.9], [-5.91, 2.89, 20.33], [-2.96, 5.78, 20.33], [-5.91, 8.67, 20.33], [-2.96, 0.0, 20.33], [-1.48, 10.12, 21.76], [-4.39, 1.45, 21.81], [-4.48, 7.23, 21.81], [-1.48, 4.34, 21.85], [-2.96, 8.67, 23.28], [-5.91, 0.0, 23.28], [-2.96, 2.89, 23.28], [-5.91, 5.78, 23.28], [-4.43, 4.34, 24.72], [-1.43, 7.23, 24.76], [-1.52, 1.45, 24.76], [-4.43, 10.12, 24.81], [-5.88, 2.84, 26.22], [-3.02, 5.86, 26.14], [-5.9, 8.7, 26.18], [-2.99, 0.04, 26.27], [-1.42, 10.22, 27.77], [-4.46, 1.41, 27.79], [-4.53, 7.22, 27.63], [-1.75, 4.31, 27.61], [-2.87, 8.51, 28.95], [-6.02, 11.44, 29.21], [-3.27, 3.12, 29.37], [-6.29, 6.2, 29.16], [-4.69, 5.06, 30.78], [-1.0, 2.33, 30.46], [-7.94, 8.16, 7.03], [-9.5, 9.69, 7.11], [-0.51, 2.18, 8.91], [-8.51, 6.33, 8.71], [-11.76, 8.89, 8.5], [-8.38, 0.09, 8.49], [-7.27, 10.14, 10.17], [-10.18, 1.32, 9.9], [-10.51, 7.21, 9.96], [-7.42, 4.33, 9.93], [-8.91, 8.65, 11.44], [-11.72, 0.06, 11.54], [-8.92, 2.88, 11.43], [-0.02, 5.75, 11.47], [-10.35, 4.34, 12.89], [-7.34, 7.23, 12.94], [-7.44, 1.45, 12.94], [-10.35, 10.12, 12.99], [0.0, 2.89, 14.42], [-8.87, 5.78, 14.42], [0.0, 8.67, 14.42], [-8.87, 0.0, 14.42], [-7.39, 10.12, 15.85], [-10.3, 1.45, 15.9], [-10.39, 7.23, 15.9], [-7.39, 4.34, 15.94], [-8.87, 8.67, 17.37], [0.0, 0.0, 17.37], [-8.87, 2.89, 17.37], [0.0, 5.78, 17.37], [-10.35, 4.34, 18.8], [-7.34, 7.23, 18.85], [-7.44, 1.45, 18.85], [-10.35, 10.12, 18.9], [0.0, 2.89, 20.33], [-8.87, 5.78, 20.33], [0.0, 8.67, 20.33], [-8.87, 0.0, 20.33], [-7.39, 10.12, 21.76], [-10.3, 1.45, 21.81], [-10.39, 7.23, 21.81], [-7.39, 4.34, 21.85], [-8.87, 8.67, 23.28], [0.0, 0.0, 23.28], [-8.87, 2.89, 23.28], [0.0, 5.78, 23.28], [-10.35, 4.34, 24.72], [-7.34, 7.23, 24.76], [-7.44, 1.45, 24.76], [-10.35, 10.12, 24.81], [-11.82, 2.88, 26.29], [-8.82, 5.66, 26.27], [-11.81, 8.67, 26.29], [-8.89, 0.02, 26.24], [-7.44, 10.04, 27.62], [-10.13, 1.54, 27.74], [-10.47, 7.1, 27.81], [-7.27, 4.27, 27.77], [-8.42, 8.07, 28.89], [-0.04, 0.34, 29.15], [-8.54, 2.8, 29.41], [-0.09, 5.45, 29.05], [-11.04, 3.55, 30.45], [-7.4, 1.05, 30.91], [-5.99, 3.12, 48.97], [-6.43, 4.4, 47.42], [-5.56, 1.84, 47.42], [-7.18, 0.81, 46.29], [-3.63, 1.96, 46.3], [-7.8, 2.53, 45.0], [-4.2, 3.7, 45.0], [-6.0, 3.12, 43.76], [-4.82, 11.21, 43.74], [-6.59, 4.85, 42.47], [-5.41, 1.38, 42.47], [-7.18, 0.81, 41.21], [-3.63, 1.96, 41.21], [-7.77, 2.54, 39.93], [-4.23, 3.7, 39.93], [-6.0, 3.12, 38.66], [-4.82, 11.21, 38.66], [-6.59, 4.85, 37.38], [-5.41, 1.38, 37.38], [-7.21, 0.84, 36.13], [-3.62, 1.97, 36.11], [-7.83, 2.55, 34.8], [-4.2, 3.69, 34.8], [-6.02, 3.13, 33.62], [-4.89, 11.26, 33.68], [-2.03, 2.25, 32.3], [-5.69, 1.5, 32.19], [-3.74, 1.32, 31.26], [-10.72, 5.43, 48.97], [-11.16, 6.71, 47.42], [-10.29, 4.15, 47.42], [-0.09, 3.12, 46.29], [-8.36, 4.28, 46.3], [-0.7, 4.85, 45.0], [-8.93, 6.02, 45.0], [-10.73, 5.43, 43.76], [-9.55, 1.96, 43.74], [-11.32, 7.17, 42.47], [-10.14, 3.7, 42.47], [-0.09, 3.12, 41.21], [-8.36, 4.28, 41.21], [-0.68, 4.85, 39.93], [-8.95, 6.01, 39.93], [-10.73, 5.43, 38.66], [-9.55, 1.96, 38.66], [-11.32, 7.17, 37.38], [-10.14, 3.7, 37.38], [-0.09, 3.12, 36.1], [-8.38, 4.31, 36.07], [-0.74, 4.82, 34.81], [-8.9, 6.08, 34.79], [-10.79, 5.52, 33.57], [-9.6, 1.99, 33.48], [-6.39, 4.74, 32.16], [-10.02, 3.9, 32.29], [-8.36, 4.8, 31.2], [-8.35, 10.06, 48.97], [-8.8, 11.34, 47.42], [-7.92, 8.77, 47.42], [-9.54, 7.75, 46.29], [-6.0, 8.9, 46.3], [-10.16, 9.47, 45.0], [-6.56, 10.64, 45.0], [-8.36, 10.06, 43.76], [-7.18, 6.59, 43.74], [-8.95, 0.23, 42.47], [-7.77, 8.32, 42.47], [-9.55, 7.74, 41.21], [-6.0, 8.9, 41.21], [-10.14, 9.48, 39.93], [-6.59, 10.63, 39.93], [-8.36, 10.06, 38.66], [-7.18, 6.59, 38.66], [-8.95, 0.23, 37.38], [-7.77, 8.32, 37.38], [-9.52, 7.75, 36.11], [-5.99, 8.89, 36.14], [-10.05, 9.47, 34.86], [-6.62, 10.64, 34.92], [-8.31, 10.1, 33.53], [-7.05, 6.63, 33.51], [-4.55, 9.42, 32.65], [-7.13, 8.57, 32.51], [-5.71, 9.04, 30.94], [-1.26, 0.81, 48.97], [-1.71, 2.09, 47.42], [-0.83, 11.09, 47.42], [-2.45, 10.06, 46.29], [-10.73, 11.21, 46.3], [-3.07, 0.22, 45.0], [-11.29, 1.39, 45.0], [-1.27, 0.81, 43.76], [-0.09, 8.9, 43.74], [-1.86, 2.54, 42.47], [-0.68, 10.63, 42.47], [-2.45, 10.06, 41.21], [-10.73, 11.21, 41.21], [-3.04, 0.23, 39.93], [-11.32, 1.38, 39.93], [-1.27, 0.81, 38.66], [-0.09, 8.9, 38.66], [-1.86, 2.54, 37.38], [-0.68, 10.63, 37.38], [-2.47, 10.03, 36.14], [-10.7, 11.21, 36.1], [-3.06, 0.19, 34.89], [-11.29, 1.41, 34.83], [-1.23, 0.7, 33.64], [-0.11, 8.88, 33.7], [-8.99, 0.23, 32.08], [-0.18, 10.7, 32.55], [-10.56, 10.6, 31.03], [-3.62, 7.75, 48.97], [-4.07, 9.03, 47.42], [-3.19, 6.46, 47.42], [-4.82, 5.43, 46.29], [-1.27, 6.59, 46.3], [-5.43, 7.16, 45.0], [-1.83, 8.33, 45.0], [-3.63, 7.74, 43.76], [-2.45, 4.28, 43.74], [-4.23, 9.48, 42.47], [-3.04, 6.01, 42.47], [-4.82, 5.43, 41.21], [-1.27, 6.59, 41.21], [-5.41, 7.17, 39.93], [-1.86, 8.32, 39.93], [-3.63, 7.74, 38.66], [-2.45, 4.28, 38.66], [-4.23, 9.48, 37.38], [-3.04, 6.01, 37.38], [-4.8, 5.41, 36.11], [-1.28, 6.55, 36.12], [-5.37, 7.16, 34.87], [-1.91, 8.29, 34.92], [-3.59, 7.69, 33.54], [-2.45, 4.22, 33.43], [-11.81, 7.11, 32.51], [-3.14, 5.92, 32.05], [-1.42, 6.94, 30.88]], "relaxed_positions_A": [[-2.03, 8.16, 7.03], [-3.59, 9.69, 7.11], [-6.42, 2.18, 8.91], [-2.6, 6.33, 8.71], [-5.85, 8.89, 8.5], [-2.47, 0.09, 8.49], [-1.36, 10.14, 10.17], [-4.27, 1.32, 9.9], [-4.6, 7.21, 9.96], [-1.51, 4.33, 9.93], [-3.0, 8.65, 11.44], [-5.81, 0.06, 11.54], [-3.01, 2.88, 11.43], [-5.93, 5.75, 11.47], [-4.43, 4.34, 12.89], [-1.43, 7.23, 12.94], [-1.52, 1.45, 12.94], [-4.43, 10.12, 12.99], [-5.91, 2.89, 14.42], [-2.96, 5.78, 14.42], [-5.91, 8.67, 14.42], [-2.96, 0.0, 14.42], [-1.48, 10.12, 15.85], [-4.39, 1.45, 15.9], [-4.48, 7.23, 15.9], [-1.48, 4.34, 15.94], [-2.96, 8.67, 17.37], [-5.91, 0.0, 17.37], [-2.96, 2.89, 17.37], [-5.91, 5.78, 17.37], [-4.43, 4.34, 18.8], [-1.43, 7.23, 18.85], [-1.52, 1.45, 18.85], [-4.43, 10.12, 18.9], [-5.91, 2.89, 20.33], [-2.96, 5.78, 20.33], [-5.91, 8.67, 20.33], [-2.96, 0.0, 20.33], [-1.48, 10.12, 21.76], [-4.39, 1.45, 21.81], [-4.48, 7.23, 21.81], [-1.48, 4.34, 21.85], [-2.96, 8.67, 23.28], [-5.91, 0.0, 23.28], [-2.96, 2.89, 23.28], [-5.91, 5.78, 23.28], [-4.43, 4.34, 24.72], [-1.43, 7.23, 24.76], [-1.52, 1.45, 24.76], [-4.43, 10.12, 24.81], [-5.88, 2.84, 26.23], [-3.03, 5.87, 26.13], [-5.91, 8.71, 26.19], [-2.99, 0.04, 26.27], [-1.41, 10.23, 27.76], [-4.44, 1.42, 27.79], [-4.54, 7.22, 27.64], [-1.74, 4.33, 27.62], [-2.89, 8.56, 28.92], [-6.01, 11.48, 29.2], [-3.23, 3.12, 29.38], [-6.3, 6.18, 29.16], [-4.68, 5.04, 30.79], [-0.99, 2.33, 30.48], [-7.94, 8.16, 7.03], [-9.5, 9.69, 7.11], [-0.51, 2.18, 8.91], [-8.51, 6.33, 8.71], [-11.76, 8.89, 8.5], [-8.38, 0.09, 8.49], [-7.27, 10.14, 10.17], [-10.18, 1.32, 9.9], [-10.51, 7.21, 9.96], [-7.42, 4.33, 9.93], [-8.91, 8.65, 11.44], [-11.72, 0.06, 11.54], [-8.92, 2.88, 11.43], [-0.02, 5.75, 11.47], [-10.35, 4.34, 12.89], [-7.34, 7.23, 12.94], [-7.44, 1.45, 12.94], [-10.35, 10.12, 12.99], [0.0, 2.89, 14.42], [-8.87, 5.78, 14.42], [0.0, 8.67, 14.42], [-8.87, 0.0, 14.42], [-7.39, 10.12, 15.85], [-10.3, 1.45, 15.9], [-10.39, 7.23, 15.9], [-7.39, 4.34, 15.94], [-8.87, 8.67, 17.37], [0.0, 0.0, 17.37], [-8.87, 2.89, 17.37], [0.0, 5.78, 17.37], [-10.35, 4.34, 18.8], [-7.34, 7.23, 18.85], [-7.44, 1.45, 18.85], [-10.35, 10.12, 18.9], [0.0, 2.89, 20.33], [-8.87, 5.78, 20.33], [0.0, 8.67, 20.33], [-8.87, 0.0, 20.33], [-7.39, 10.12, 21.76], [-10.3, 1.45, 21.81], [-10.39, 7.23, 21.81], [-7.39, 4.34, 21.85], [-8.87, 8.67, 23.28], [0.0, 0.0, 23.28], [-8.87, 2.89, 23.28], [0.0, 5.78, 23.28], [-10.35, 4.34, 24.72], [-7.34, 7.23, 24.76], [-7.44, 1.45, 24.76], [-10.35, 10.12, 24.81], [-11.83, 2.89, 26.28], [-8.81, 5.66, 26.28], [-11.81, 8.67, 26.28], [-8.89, 0.01, 26.23], [-7.44, 10.05, 27.64], [-10.11, 1.56, 27.71], [-10.46, 7.1, 27.81], [-7.28, 4.25, 27.78], [-8.39, 8.06, 28.9], [-0.02, 0.36, 29.11], [-8.59, 2.82, 29.43], [-0.08, 5.46, 29.05], [-11.03, 3.54, 30.46], [-7.42, 1.07, 30.91], [-5.99, 3.12, 48.99], [-6.44, 4.4, 47.45], [-5.56, 1.83, 47.45], [-7.18, 0.81, 46.31], [-3.63, 1.96, 46.32], [-7.8, 2.53, 45.02], [-4.2, 3.7, 45.03], [-6.0, 3.12, 43.78], [-4.82, 11.21, 43.76], [-6.59, 4.85, 42.5], [-5.41, 1.38, 42.5], [-7.18, 0.81, 41.23], [-3.63, 1.96, 41.23], [-7.77, 2.54, 39.95], [-4.23, 3.7, 39.95], [-6.0, 3.12, 38.68], [-4.82, 11.21, 38.68], [-6.59, 4.85, 37.4], [-5.41, 1.38, 37.4], [-7.21, 0.84, 36.15], [-3.62, 1.97, 36.13], [-7.83, 2.55, 34.8], [-4.2, 3.69, 34.8], [-6.02, 3.13, 33.64], [-4.9, 11.25, 33.72], [-2.05, 2.26, 32.31], [-5.71, 1.49, 32.2], [-3.76, 1.31, 31.27], [-10.72, 5.43, 48.99], [-11.16, 6.71, 47.45], [-10.29, 4.15, 47.45], [-0.09, 3.12, 46.31], [-8.36, 4.27, 46.32], [-0.7, 4.85, 45.02], [-8.93, 6.02, 45.03], [-10.73, 5.43, 43.78], [-9.55, 1.96, 43.76], [-11.32, 7.16, 42.5], [-10.14, 3.7, 42.5], [-0.09, 3.12, 41.23], [-8.36, 4.27, 41.23], [-0.68, 4.85, 39.95], [-8.95, 6.01, 39.95], [-10.73, 5.43, 38.68], [-9.55, 1.96, 38.68], [-11.32, 7.16, 37.4], [-10.14, 3.7, 37.4], [-0.09, 3.12, 36.12], [-8.38, 4.3, 36.1], [-0.74, 4.82, 34.81], [-8.9, 6.08, 34.8], [-10.79, 5.52, 33.58], [-9.6, 1.99, 33.49], [-6.38, 4.73, 32.17], [-10.01, 3.9, 32.3], [-8.35, 4.82, 31.24], [-8.35, 10.06, 48.99], [-8.8, 11.34, 47.45], [-7.92, 8.77, 47.45], [-9.54, 7.75, 46.31], [-6.0, 8.9, 46.32], [-10.16, 9.47, 45.02], [-6.56, 10.64, 45.03], [-8.36, 10.06, 43.78], [-7.18, 6.59, 43.76], [-8.95, 0.23, 42.5], [-7.77, 8.32, 42.5], [-9.55, 7.74, 41.23], [-6.0, 8.9, 41.23], [-10.14, 9.48, 39.95], [-6.59, 10.63, 39.95], [-8.36, 10.06, 38.68], [-7.18, 6.59, 38.68], [-8.95, 0.23, 37.4], [-7.77, 8.32, 37.4], [-9.52, 7.75, 36.14], [-5.99, 8.89, 36.17], [-10.05, 9.47, 34.87], [-6.62, 10.64, 34.94], [-8.32, 10.1, 33.55], [-7.05, 6.63, 33.55], [-4.55, 9.43, 32.67], [-7.15, 8.56, 32.53], [-5.72, 9.05, 30.97], [-1.26, 0.81, 48.99], [-1.71, 2.09, 47.45], [-0.83, 11.09, 47.45], [-2.45, 10.06, 46.31], [-10.73, 11.21, 46.32], [-3.07, 0.22, 45.02], [-11.29, 1.39, 45.03], [-1.27, 0.81, 43.78], [-0.09, 8.9, 43.76], [-1.86, 2.54, 42.5], [-0.68, 10.63, 42.5], [-2.45, 10.06, 41.23], [-10.73, 11.21, 41.23], [-3.04, 0.23, 39.95], [-11.32, 1.38, 39.95], [-1.27, 0.81, 38.68], [-0.09, 8.9, 38.68], [-1.86, 2.54, 37.4], [-0.68, 10.63, 37.4], [-2.47, 10.04, 36.17], [-10.71, 11.22, 36.13], [-3.06, 0.19, 34.9], [-11.29, 1.41, 34.84], [-1.24, 0.71, 33.65], [-0.11, 8.88, 33.72], [-9.0, 0.24, 32.07], [-0.19, 10.7, 32.56], [-10.58, 10.6, 31.03], [-3.63, 7.75, 48.99], [-4.07, 9.03, 47.45], [-3.2, 6.46, 47.45], [-4.82, 5.43, 46.31], [-1.27, 6.59, 46.32], [-5.43, 7.16, 45.02], [-1.83, 8.33, 45.03], [-3.63, 7.74, 43.78], [-2.45, 4.27, 43.76], [-4.23, 9.48, 42.5], [-3.04, 6.01, 42.5], [-4.82, 5.43, 41.23], [-1.27, 6.59, 41.23], [-5.41, 7.16, 39.95], [-1.86, 8.32, 39.95], [-3.63, 7.74, 38.68], [-2.45, 4.27, 38.68], [-4.23, 9.48, 37.4], [-3.04, 6.01, 37.4], [-4.8, 5.41, 36.13], [-1.28, 6.55, 36.15], [-5.36, 7.16, 34.89], [-1.91, 8.29, 34.92], [-3.59, 7.69, 33.55], [-2.45, 4.22, 33.45], [-11.78, 7.12, 32.51], [-3.13, 5.92, 32.04], [-1.4, 6.95, 30.88]], "largest_force_eV_per_A": 0.044}, "notes_on_the_results": {"known_limit": "Our DFT code often warns that a k-mesh, which is shifted off Γ, lacks the crystal's symmetry. For 107 bulk crystals with that warning, the HSE06 gaps were within 0.1 eV of VASP's. Its effect on the slabs is untested. ", "warnings": ["CdSnP₂'s bare levels, and so the dipole, are those of its partly filled plane, and may be far from a real surface's. So may the line-up, where the crystals hardly bond.", "BeSe's bare levels, and so the dipole, are those of its partly filled plane, and may be far from a real surface's. So may the line-up, where the crystals hardly bond."]}, "run_times": ["structure search with the learned potential PET-MAD and D3 (268 atoms): 716 s on 16 vCPUs (AMD EPYC).", "r²SCAN+rVV10 potentials and edges of a bulk crystal in our DFT code, 2 runs (2 to 8 atoms): 5 to 12 s each on 16 vCPUs (AMD EPYC, Intel Xeon).", "HSE06 band edges of a bulk crystal in our DFT code, 2 runs (2 to 8 atoms): 9 s each on 16 vCPUs (AMD EPYC).", "r²SCAN+rVV10 relaxation of a slab in our DFT code, 5 runs (128 to 268 atoms): 181 to 1,027 s each on 16 vCPUs (Intel Xeon).", "r²SCAN+rVV10 single point of a slab in our DFT code, 5 runs (128 to 268 atoms): 77 to 549 s each on 16 vCPUs (Intel Xeon)."]}